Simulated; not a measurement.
{"formula": "KCaSbS4", "space_group": "P2_1/m", "property": "Bader charges", "method": {"name": "r²SCAN+rVV10, with Bader's analysis of the density", "program": "our DFT code", "known_error": "In our tests on over 100 crystals, our DFT code's and VASP's mean charges of an element differed by 0.01 e in the median, and by about 0.3 e at most, in perchlorates, where our DFT code's match a calculation with all the electrons."}, "notes": ["A Bader charge is not an oxidation state: in a salt it's usually smaller, and in an alloy it also counts how the atoms share the space.", "Our own script averages the atoms' charges, and gives any maximum of the density on a bond between two like atoms of a non-metal or metalloid to those atoms.", "The values leave out spin–orbit coupling.", "The remaining notes are on the crystal's structure and ground state.", "The gap in r²SCAN+rVV10 is typically 20 to 30% too narrow, by our tests."], "structure": {"cell": {"a": 6.809, "b": 6.88, "c": 8.524, "beta": 107.07}, "sites": [["K", "2e", 0.2513, 0.25, 0.442], ["Ca", "2e", 0.273, 0.25, 0.9439], ["Sb", "2e", 0.7298, 0.25, 0.8215], ["S", "2e", 0.9421, 0.25, 0.09], ["S", "2e", 0.9312, 0.25, 0.6452], ["S", "4f", 0.5019, 0.4901, 0.2217]], "relaxed_in": "r²SCAN+rVV10", "starting_structure": "a guess, made by putting other elements into a known structure and scaling its cell"}, "values": {"mean_charges_e": {"K": 0.85, "Ca": 1.56, "Sb": 1.64, "S": -1.01}, "mean_basin_volumes_Å3": {"K": 21.6, "Ca": 14.1, "Sb": 17.8, "S": 34.3}}, "ground_state": {"method": "r²SCAN+rVV10", "program": "our DFT code", "energy_above_hull_meV_per_atom": 55, "magnetic_order": "none"}, "run_times": {"this_property": ["Our DFT code, r²SCAN+rVV10 single point with Bader charges (14 atoms, 96 k-points): 18 s on 16 vCPUs (Intel Xeon)."]}}